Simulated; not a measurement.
{"formula": "SrBi2HfO6", "space_group": "R3", "property": "Bader charges", "method": {"name": "r²SCAN, with Bader's analysis of the density", "program": "our DFT code", "known_error": "In our tests on over 100 crystals, our DFT code's and VASP's mean charges of an element differed by 0.01 e in the median, and by about 0.3 e at most, in perchlorates, where our DFT code's match a calculation with all the electrons."}, "notes": ["A Bader charge is not an oxidation state: in a salt it's usually smaller, and in an alloy it also counts how the atoms share the space.", "Our own script averages the atoms' charges, and gives any maximum of the density on a bond between two like atoms of a non-metal or metalloid to those atoms.", "The values leave out spin–orbit coupling.", "The remaining notes are on the crystal's structure and ground state.", "With spin–orbit coupling a gap in r²SCAN is usually too narrow, so it needn't be nearer the real one than the gap without."], "caution": "The crystal's structure or ground state is in some doubt; see the notes after the results.", "values": {"mean_charges_e": {"Sr": 1.61, "Bi": 1.89, "Hf": 2.66, "O": -1.34}, "mean_basin_volumes_Å3": {"Bi": 19.8, "Sr": 16.7, "Hf": 10.7, "O": 15.1}}, "structure": {"cell": {"a": 6.015, "c": 15.066}, "sites": [["Bi", "3a", 0, 0, 0], ["Bi", "3a", 0, 0, 0.4995], ["Sr", "3a", 0, 0, 0.7211], ["Hf", "3a", 0, 0, 0.2084], ["O", "9b", 0.0742, 0.4116, 0.7722], ["O", "9b", 0.0733, 0.7348, 0.2654]], "relaxed_in": "r²SCAN", "starting_structure": "a guess, made by putting other elements into a known structure and scaling its cell"}, "ground_state": {"method": "r²SCAN", "program": "our DFT code", "energy_above_hull_meV_per_atom": 103, "magnetic_order": "none"}, "notes_on_the_results": {"notes": ["The remaining notes are on the crystal's structure and ground state.", "The crystal's relaxation moved far from the starting structure.", "Without spin–orbit coupling, a wide gap in r²SCAN of an oxide of Bi is typically within about 10% of the measured edge of absorption."]}, "run_times": {"this_property": ["Our DFT code, r²SCAN single point with Bader charges (10 atoms, 6×6×6 k-mesh): 19 s on 4 vCPUs (AMD EPYC)."]}}